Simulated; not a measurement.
{"series": "added Cl (3/4 for each (1×1) cell), on bare (100) faces of the class: metallic nitride", "what_changes": "the material, and with it the slab's cell and thickness", "about": "These values are gathered from the members' own records, and the series may have further members that aren't given here. A pair of members is compared in the methods that have both. The methods disagree on it if two put it in opposite orders, each by more than any stated margin, and it's otherwise too close to tell if one is within that margin. Signs are counted likewise. A percentage is null where the mean size is within the margin. Agreement between methods doesn't show that they're right.", "quantities": [{"quantity": "the mean energy of 1/2 Cl₂(g) → Cl(surface), in eV", "methods_and_checks": [{"for": ["bare HfN(100), at 7.4 per nm²", "bare NbN(100), at 7.7 per nm²", "bare TiN(100), at 8.4 per nm²", "bare VN(100), at 9.0 per nm²", "bare ZrN(100), at 7.2 per nm²"], "about": "r²SCAN+rVV10, on the lowest structures that a search on learned potentials and DFT's relaxations found. A mean or a change counts from the starting surface. RPBE and rev-vdW-DF2 are single points on the r²SCAN+rVV10 structures and lattice, and of those only rev-vdW-DF2 has dispersion. The cell keeps the untreated lattice, so a modified layer can be strained. Energies have no zero-point, thermal or spin–orbit terms, and none is a barrier. These values haven't been checked against measurements."}, {"for": ["bare cubic TaN(100), at 7.8 per nm²"], "about": "r²SCAN+rVV10, on the lowest structures that a search on learned potentials and DFT's relaxations found. A mean or a change counts from the starting surface. RPBE and rev-vdW-DF2 are single points on the r²SCAN+rVV10 structures and lattice, and of those only rev-vdW-DF2 has dispersion. The cell keeps the untreated lattice, so a modified layer can be strained. Energies have no zero-point, thermal or spin–orbit terms, and none is a barrier. These values haven't been checked against measurements. "}], "members": [{"member": "bare HfN(100), at 7.4 per nm²", "note": "The added atoms lie on the surface, and break none of its back bonds. Its own record lists a doubt.", "r²SCAN+rVV10": -3.4, "RPBE": -2.67, "rev-vdW-DF2": -3.02}, {"member": "bare NbN(100), at 7.7 per nm²", "note": "The added atoms lie on the surface, and break none of its back bonds. Its own record lists a doubt.", "r²SCAN+rVV10": -2.44, "RPBE": -1.75, "rev-vdW-DF2": -2.21}, {"member": "bare TiN(100), at 8.4 per nm²", "note": "The added atoms lie on the surface, and break none of its back bonds.", "r²SCAN+rVV10": -2.33, "RPBE": -1.63, "rev-vdW-DF2": -2.05}, {"member": "bare VN(100), at 9.0 per nm²", "note": "Back bonds broken in the cell: 5. Added atoms that lie beneath a neighbour: 0. Atoms other than H, N, O, S and halogens that lie over 1.2 Å from the starting places that they best match: 1 V (up to 5.0 Å; 1 lifted by over 1.5 Å, and at most 2.1). New bonds among the surface's own atoms: 1 V–N. Its own record lists a doubt.", "r²SCAN+rVV10": -1.92, "RPBE": -1.21, "rev-vdW-DF2": -1.6}, {"member": "bare ZrN(100), at 7.2 per nm²", "note": "The added atoms lie on the surface, and break none of its back bonds.", "r²SCAN+rVV10": -3.09, "RPBE": -2.36, "rev-vdW-DF2": -2.74}, {"member": "bare cubic TaN(100), at 7.8 per nm²", "note": "The added atoms lie on the surface, and break none of its back bonds. Its own record lists a doubt.", "r²SCAN+rVV10": -2.81, "RPBE": -2.08, "rev-vdW-DF2": -2.54}], "agreement": {"margin": 0.03, "all methods": {"on_each_member's_sign": {"agree": 6, "disagree": 0}, "on_each_pair's_order": {"agree": 15, "disagree": 0}}, "RPBE against r²SCAN+rVV10": {"on_each_member's_sign": {"agree": 6, "disagree": 0}, "on_each_pair's_order": {"agree": 15, "disagree": 0}, "mean_difference": 0.715, "mean_absolute_difference_as_percent_of_the_mean_size": 26.8, "mean_absolute_difference_in_changes_between_members_as_percent_of_their_mean_size": 3.1}, "rev-vdW-DF2 against r²SCAN+rVV10": {"on_each_member's_sign": {"agree": 6, "disagree": 0}, "on_each_pair's_order": {"agree": 15, "disagree": 0}, "mean_difference": 0.305, "mean_absolute_difference_as_percent_of_the_mean_size": 11.4, "mean_absolute_difference_in_changes_between_members_as_percent_of_their_mean_size": 10.2}}}, {"quantity": "the change of the work function, in eV", "methods_and_checks": [{"for": ["bare HfN(100), at 7.4 per nm²", "bare NbN(100), at 7.7 per nm²", "bare TiN(100), at 8.4 per nm²", "bare ZrN(100), at 7.2 per nm²"], "about": "r²SCAN+rVV10, on the lowest structures that a search on learned potentials and DFT's relaxations found. A mean or a change counts from the starting surface. RPBE and rev-vdW-DF2 are single points on the r²SCAN+rVV10 structures and lattice, and of those only rev-vdW-DF2 has dispersion. The cell keeps the untreated lattice, so a modified layer can be strained. Energies have no zero-point, thermal or spin–orbit terms, and none is a barrier. These values haven't been checked against measurements."}, {"for": ["bare VN(100), at 9.0 per nm²"], "about": "r²SCAN+rVV10, on the lowest structures that a search on learned potentials and DFT's relaxations found. A mean or a change counts from the starting surface. RPBE and rev-vdW-DF2 are single points on the r²SCAN+rVV10 structures and lattice, and of those only rev-vdW-DF2 has dispersion. The cell keeps the untreated lattice, so a modified layer can be strained. Energies have no zero-point, thermal or spin–orbit terms, and none is a barrier. These values haven't been checked against measurements. A rebuilt layer's shift of levels depends on the structure that its search ended in, which all the methods share. In 76 such layers a second search moved it by a mean 22% (0.24 eV) in r²SCAN+rVV10, and by up to 2 eV, with a change of sign. It moved 78 plain overlayers' shifts by a mean 4%, and seven of those by 0.05 to 0.5 eV."}, {"for": ["bare cubic TaN(100), at 7.8 per nm²"], "about": "r²SCAN+rVV10, on the lowest structures that a search on learned potentials and DFT's relaxations found. A mean or a change counts from the starting surface. RPBE and rev-vdW-DF2 are single points on the r²SCAN+rVV10 structures and lattice, and of those only rev-vdW-DF2 has dispersion. The cell keeps the untreated lattice, so a modified layer can be strained. Energies have no zero-point, thermal or spin–orbit terms, and none is a barrier. These values haven't been checked against measurements. "}], "members": [{"member": "bare HfN(100), at 7.4 per nm²", "note": "Its own record lists a doubt.", "r²SCAN+rVV10": 3.26, "RPBE": 3.31, "rev-vdW-DF2": 2.99}, {"member": "bare NbN(100), at 7.7 per nm²", "note": "Its own record lists a doubt.", "r²SCAN+rVV10": 3.06, "RPBE": 2.98, "rev-vdW-DF2": 2.69}, {"member": "bare TiN(100), at 8.4 per nm²", "r²SCAN+rVV10": 3.33, "RPBE": 3.25, "rev-vdW-DF2": 2.98}, {"member": "bare VN(100), at 9.0 per nm²", "note": "Its own record lists a doubt.", "r²SCAN+rVV10": 2.09, "RPBE": 1.77, "rev-vdW-DF2": 1.49}, {"member": "bare ZrN(100), at 7.2 per nm²", "r²SCAN+rVV10": 3.53, "RPBE": 3.52, "rev-vdW-DF2": 3.21}, {"member": "bare cubic TaN(100), at 7.8 per nm²", "note": "Its own record lists a doubt.", "r²SCAN+rVV10": 2.85, "RPBE": 2.77, "rev-vdW-DF2": 2.49}], "agreement": {"margin": 0.03, "all methods": {"on_each_member's_sign": {"agree": 6, "disagree": 0}, "on_each_pair's_order": {"agree": 14, "disagree": 1}}, "RPBE against r²SCAN+rVV10": {"on_each_member's_sign": {"agree": 6, "disagree": 0}, "on_each_pair's_order": {"agree": 14, "disagree": 1}, "mean_difference": -0.0867, "mean_absolute_difference_as_percent_of_the_mean_size": 3.4, "mean_absolute_difference_in_changes_between_members_as_percent_of_their_mean_size": 23.3}, "rev-vdW-DF2 against r²SCAN+rVV10": {"on_each_member's_sign": {"agree": 6, "disagree": 0}, "on_each_pair's_order": {"agree": 14, "disagree": 0, "too_close_to_tell": 1}, "mean_difference": -0.378, "mean_absolute_difference_as_percent_of_the_mean_size": 12.5, "mean_absolute_difference_in_changes_between_members_as_percent_of_their_mean_size": 20.5}}}]}